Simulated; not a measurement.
{"subject": "Segregation of Sb to the Σ5 (001) twist boundary of Cu (fcc)", "series": ["Guests at the Σ5 (001) twist boundary of Cu (fcc), in which the guest changes", "Sb at the grain boundaries of Cu (fcc), in which the boundary changes", "Sb at the Σ5 (001) twist boundary of fcc metals, in which the host changes"], "method": "Plane-wave PAW r²SCAN, at a cutoff of 450 eV, with no spin–orbit coupling, zero-point energy or entropy. The periodic cell has 150 sites and one guest for every 0.64 nm² of the boundary, 8.0 Å from its images. Its size is fixed, and its second boundary, whose atoms are held, is 14.6 Å away. The learned potential PET-MAD proposed forms at the boundary from 35 starts. r²SCAN relaxed 6 of those forms, mostly the likeliest to be lowest. The perfect crystal, in a cell of 108 sites, was searched likewise. The starts had the guest both on sites and in holes, and an atom that it replaces goes to the perfect crystal. The boundary has more symmetry than the whole cell, so some of the forms that were relaxed may be near copies. Only the lowest of any that match is listed. A guest beside a vacancy wasn't tried, and a large one may lie lower there. Relaxations ran to 0.015 eV/Å, looser than the program's default, on 6 k-points with a Gaussian smearing of 0.25 eV. Each energy is a single point on 33 k-points, at a smearing of 0.15 eV, with a search for lower electronic states, extrapolated to no smearing. In those the program solves a few k-points and interpolates to the rest, which isn't its default, and the search's trials take a coarser mesh. The other cells' meshes are about as dense. The other methods are such single points on r²SCAN's lowest structures, scaled to their own volume of Cu: PBEsol (360 eV, lengths × 0.9964) and RPBE (360 eV, lengths × 1.0269). Neighbours are an element's atoms up to 1.25 times as far as its nearest. A segregation energy is a form's energy less that of the guest's lowest form in the perfect crystal, so a negative one means that the boundary binds it. Whether the guest would dissolve or precipitate isn't tested.", "known_errors": "In our tests on 14 cases in metals, twice the area moved the lowest segregation energy by 0.04 eV on average (6% of the mean size, and at most 0.20 eV), and the change in the work of separation by 0.05 eV on average (5% of the mean size, and at most 0.39 eV). Harder searches on other potentials found a form over 0.05 eV lower, in the bulk or at the boundary, in none of 40 random cases, and on the faces in 1 of 40.", "lab_check": "This sort missed its lab check, of segregation energies in metals. Differences between guests' enthalpies in one metal were off by 0.43 eV, or 139% of their measured size. The median of three of our higher-energy boundaries stood for a polycrystal. Ours is the lowest site's energy at 0 K, while a measurement is made hot, and averages over many sites.", "clean_boundary": {"method": "r²SCAN", "crystal": "fcc", "sigma": 5, "disorientation_deg": 36.87, "energy_J_m2": 0.824, "excess_volume_A": 0.3, "work_of_separation_J_m2": 2.66, "roomiest_hole_radius_A": 1.87, "roomiest_hole_radius_in_the_bulk_A": 1.79, "repeat_in_coincidence_cells": 1, "found_by": "A search of 11,328 trials on interatomic potentials, ranked by the learned PET-MAD, varied the grains' slide, the boundary's number of atoms and its repeat, at the crystal's composition. r²SCAN relaxed the lowest candidates, and this is the lowest of those that ended soundly, or the simplest that ties with it. Another form lies within 3% of its energy."}, "in_the_perfect_crystal": [{"form": "in place of Cu", "r²SCAN": {"site_without_the_guest": {"neighbours": "12 Cu at a mean 2.53 Å", "Voronoi_volume_A3": 11.4}, "guest_to_neighbours_A": {"Cu": [2.62, 2.62, 2.62, 2.62, 2.62, 2.62, 2.62, 2.62, 2.62, 2.62, 2.62, 2.62]}, "guest_Voronoi_volume_A3": 12.7, "largest_move_of_the_host_A": 0.09, "guest_Bader_charge_e": 0.09}}], "at_the_boundary": [{"form": "in place of Cu, 0.9 Å from the plane (the roomiest site)", "r²SCAN": {"site_without_the_guest": {"neighbours": "12 Cu at a mean 2.62 Å", "Voronoi_volume_A3": 13.0}, "guest_to_neighbours_A": {"Cu": [2.69, 2.7, 2.7, 2.7, 2.7, 2.7, 2.7, 2.7, 2.72, 2.72, 2.72, 2.73]}, "guest_Voronoi_volume_A3": 14.3, "largest_move_of_the_host_A": 0.1, "guest_Bader_charge_e": 0.07, "segregation_energy_eV": -0.72}}, {"form": "in place of Cu, 2.9 Å from the plane (the tightest site)", "r²SCAN": {"site_without_the_guest": {"neighbours": "12 Cu at a mean 2.52 Å", "Voronoi_volume_A3": 11.3}, "guest_to_neighbours_A": {"Cu": [2.68, 2.68, 2.68, 2.68, 2.7, 2.7, 2.7, 2.7, 2.71, 2.71, 2.72, 2.72]}, "guest_Voronoi_volume_A3": 14.2, "largest_move_of_the_host_A": 1.18, "guest_Bader_charge_e": 0.07, "segregation_energy_eV": -0.71}}, {"form": "in place of Cu, 1.1 Å from the plane", "r²SCAN": {"site_without_the_guest": {"neighbours": "10 Cu at a mean 2.51 Å", "Voronoi_volume_A3": 12.2}, "guest_to_neighbours_A": {"Cu": [2.47, 2.59, 2.63, 2.64, 2.64, 2.67, 2.67, 2.67, 2.71, 2.79, 3.06]}, "guest_Voronoi_volume_A3": 14.2, "largest_move_of_the_host_A": 0.29, "guest_Bader_charge_e": 0.08, "segregation_energy_eV": -0.57}}], "lowest_form": {"segregation_energy_eV": {"r²SCAN": -0.72, "PBEsol": -0.72, "RPBE": -0.58}, "agreement": "The methods agree on the sign. In r²SCAN, PBEsol and RPBE the boundary binds the guest. They span 0.14 eV, or 19% of the largest."}, "cohesion": {"method": "The cell is parted at the weakest cut that was found for the clean boundary (others may be as weak) by 13 Å of vacuum, with a dipole correction, and relaxed. The change in the work of separation is the guest's energy on the faces less that in its lowest form at the boundary (Rice and Wang's measure), so a positive one strengthens it and a negative one embrittles it. This is ideal brittle parting, with no plasticity, and it matters only as far as the guest gathers there. r²SCAN relaxed 2 of the potential's forms on the faces.", "lab_check": "This sort passed its lab check, of the sign of a guest's effect on cohesion in metals. Most of those measurements are loose, and the size of the change is unchecked.", "with_the_guest_in_its_lowest_form_on_or_just_under_either_face": {"form": "in place of Cu, 0.6 Å beyond the outermost plane of a face", "r²SCAN": {"site_without_the_guest": {"neighbours": "8 Cu at a mean 2.51 Å"}, "guest_off_that_site_A": 0.55, "guest_to_neighbours_A": {"Cu": [2.64, 2.65, 2.65, 2.65, 2.87, 2.87, 2.87, 2.87]}, "largest_move_of_the_host_A": 0.08, "guest_Bader_charge_e": -0.05, "change_in_work_function_eV": 0.01, "segregation_energy_eV": -1.99}, "change_in_work_of_separation_eV_per_guest": {"r²SCAN": -1.26, "PBEsol": -1.13, "RPBE": -0.96}, "at_this_coverage": {"r²SCAN": {"J_m2": -0.32, "percent_of_the_clean_work": -11.9}}, "agreement": "The methods agree on the sign. In r²SCAN, PBEsol and RPBE it lowers the work of separation of the boundary. They span 0.30 eV, or 24% of the largest."}, "with_the_guest_left_where_that_cut_finds_it": "the same form"}, "structure": {"about": "The lowest form at the boundary, relaxed in r²SCAN, in Å, from the guest outwards. The boundary is normal to z.", "cell": [[5.654, 5.654, 0.0], [-5.654, 5.654, 0.0], [-2.822, -0.526, 27.417]], "atoms": "Sb 0.00 0.00 0.00; Cu 0.53 1.71 -2.00; Cu -1.20 -2.40 0.22; Cu -1.73 0.51 -2.00; Cu 1.72 -0.54 -2.01; Cu -2.40 1.21 0.22; Cu 2.41 -1.20 0.21; Cu 1.21 2.41 0.21; Cu -0.53 -1.73 -2.00; Cu 0.55 -1.72 2.04; Cu 1.72 0.56 2.04; Cu -1.72 -0.55 2.04; Cu -0.55 1.72 2.04; Cu 1.12 -3.33 0.24; Cu -3.34 -1.11 0.24; Cu -1.12 3.34 0.24; Cu 3.34 1.12 0.24; Cu 0.00 -0.01 -3.77; Cu 0.00 0.00 3.82; Cu 2.83 2.82 -1.74; Cu 2.82 -2.83 -1.74; Cu -0.52 3.98 -1.95; Cu 3.98 0.50 -1.95; Cu 0.51 -4.00 -1.95; Cu -4.00 -0.53 -1.95; Cu -2.83 -2.82 2.06; Cu -2.83 2.83 2.06; Cu -1.17 2.27 -3.71; Cu -0.57 -3.99 2.00; Cu 2.28 1.15 -3.71; Cu -4.00 0.57 2.00; Cu 4.00 -0.57 2.00; Cu 0.57 4.00 2.00; Cu -2.29 -1.17 -3.71; Cu 1.16 -2.29 -3.71; Cu -1.13 -2.26 3.81; Cu -2.26 1.14 3.81; Cu 2.26 -1.13 3.81; Cu 1.13 2.27 3.81; Cu 1.14 3.38 -3.71; Cu -3.40 1.13 -3.71; Cu 3.39 -1.16 -3.71; Cu -1.15 -3.41 -3.71; Cu 1.12 -3.40 3.81; Cu -3.40 -1.12 3.81; Cu 3.40 1.12 3.81; Cu -1.12 3.40 3.81; Cu 0.00 5.65 0.01; Cu 0.56 1.69 -5.50; Cu -1.71 0.55 -5.50; Cu 1.70 -0.58 -5.50; Cu -0.57 -1.72 -5.50; Cu -1.70 -0.56 5.59; Cu 1.70 0.57 5.59; Cu -0.57 1.70 5.59; Cu 0.57 -1.70 5.60; Cu 5.65 -0.01 -3.76; Cu -0.57 3.94 -5.51; Cu 3.95 0.56 -5.51; Cu 2.82 2.81 -5.52; Cu -3.96 -0.58 -5.51; Cu 0.57 -3.97 -5.51; Cu 2.82 -2.84 -5.51; Cu -5.65 0.00 3.82; Cu -2.83 -2.82 5.58; Cu -2.83 2.83 5.58; Cu -0.57 -3.95 5.60; Cu -3.96 0.57 5.60; Cu 3.96 -0.57 5.60; Cu 0.57 3.96 5.61; Cu 0.00 -0.01 -7.27; Cu 0.00 0.01 7.37; Cu -1.13 2.24 -7.29; Cu 2.25 1.12 -7.29; Cu -2.26 -1.14 -7.28; Cu 1.13 -2.27 -7.29; Cu -2.26 1.13 7.36; Cu 1.13 2.26 7.37; Cu -1.14 -2.26 7.37; Cu 2.27 -1.13 7.37; Cu 1.13 3.38 -7.29; Cu 3.39 -1.14 -7.29; Cu -3.40 1.12 -7.29; Cu -1.13 -3.41 -7.29; Cu 3.39 1.13 7.36; Cu -3.38 -1.13 7.37; Cu -1.14 3.39 7.37; Cu 1.13 -3.40 7.37; Cu 5.65 -0.01 -7.28; Cu -1.69 0.55 -9.06; Cu 1.69 -0.58 -9.06; Cu -0.57 -1.71 -9.06; Cu 0.56 1.68 -9.07; Cu 0.57 -1.69 9.10; Cu -5.65 0.01 7.37; Cu -0.59 1.69 9.16; Cu -1.70 -0.54 9.16; Cu 1.72 0.58 9.16; Cu -0.57 3.94 -9.06; Cu 2.82 2.81 -9.06; Cu 3.96 0.55 -9.06; Cu -3.96 -0.58 -9.06; Cu 2.82 -2.84 -9.06; Cu 0.56 -3.97 -9.08; Cu 0.57 3.96 9.10; Cu -3.93 0.58 9.16; Cu -2.82 2.80 9.16; Cu 3.95 -0.54 9.16; Cu -0.59 -3.96 9.16; Cu -2.82 -2.85 9.16; Cu 0.00 -0.02 -10.85; Cu 0.07 -0.02 10.89; Cu -2.26 -1.15 -10.84; Cu -1.14 2.24 -10.85; Cu 2.27 1.11 -10.85; Cu 1.13 -2.27 -10.85; Cu -1.11 -2.19 10.88; Cu 1.06 2.28 10.89; Cu 2.24 -1.20 10.89; Cu -2.26 1.14 11.11; Cu 3.39 -1.15 -10.84; Cu -3.38 1.11 -10.85; Cu 1.13 3.38 -10.85; Cu 1.06 -3.37 10.89; Cu -3.41 -1.20 10.89; Cu -1.11 3.46 10.88; Cu 4.51 2.25 -10.85; Cu -2.26 -4.52 11.11; Cu 5.65 -0.02 -10.85; Cu -5.59 -0.02 10.89; Cu 0.57 1.68 -12.58; Cu -1.71 0.52 -12.64; Cu -0.59 -1.70 -12.64; Cu 1.72 -0.59 -12.65; Cu 0.57 -1.68 12.82; Cu -0.58 0.66 13.04; Cu 0.57 -3.98 -12.58; Cu 3.95 0.52 -12.64; Cu -0.59 3.95 -12.64; Cu 2.84 -2.82 -12.64; Cu 1.72 1.65 13.05; Cu 2.84 2.83 -12.64; Cu -2.76 -0.52 13.04; Cu 2.90 -0.52 13.04; Cu -1.76 2.83 13.04; Cu -1.76 -2.83 13.04; Cu -3.93 1.65 13.05; Cu 1.72 5.06 -12.65; Cu -5.09 -1.68 12.82; Cu -0.58 -5.00 13.04"}, "run_times": ["relaxations with the learned potential PET-MAD, which propose the guest's sites, 3 runs (108 to 150 atoms): 164 to 288 s each on 16 vCPUs (AMD EPYC).", "r²SCAN relaxation, 4 runs (108 to 109 atoms): 90 to 423 s each on 8 vCPUs (AMD EPYC).", "r²SCAN single point, with a search for lower electronic states, in the DFT code, 3 runs (108 to 150 atoms): 354 to 1,585 s each on 16 vCPUs (AMD EPYC, Intel Xeon).", "r²SCAN single point, with a search for lower electronic states, in the DFT code (108 atoms): 40 s on one H200.", "PBEsol stresses of the perfect crystal, for its lattice, in the DFT code (1 atoms): 4 s on 16 vCPUs (AMD EPYC).", "PBEsol single point, with a search for lower electronic states, in the DFT code, 2 runs (108 atoms): 319 to 322 s each on 8 vCPUs (AMD EPYC).", "RPBE stresses of the perfect crystal, for its lattice, in the DFT code (1 atoms): 5 s on 16 vCPUs (AMD EPYC).", "RPBE single point, with a search for lower electronic states, in the DFT code, 2 runs (108 atoms): 349 to 466 s each on 8 vCPUs (AMD EPYC).", "r²SCAN relaxation (150 atoms): 11 s on one H200.", "r²SCAN relaxation, 10 runs (150 atoms): 105 to 510 s each on 16 vCPUs (AMD EPYC, Intel Xeon, Intel Xeon 6975P-C).", "r²SCAN single point, with a search for lower electronic states, in the DFT code, 7 runs (150 atoms): 51 to 67 s each on one H100.", "PBEsol single point, with a search for lower electronic states, in the DFT code (150 atoms): 25 s on one H100.", "PBEsol single point, with a search for lower electronic states, in the DFT code, 2 runs (150 atoms): 820 to 1,220 s each on 16 vCPUs (AMD EPYC, Intel Xeon).", "RPBE single point, with a search for lower electronic states, in the DFT code (150 atoms): 30 s on one H100.", "RPBE single point, with a search for lower electronic states, in the DFT code, 2 runs (150 atoms): 639 to 862 s each on 16 vCPUs (AMD EPYC).", "r²SCAN relaxation, 2 runs (150 to 151 atoms): 15 to 20 s each on one H100.", "PBEsol single point, with a search for lower electronic states, in the DFT code (150 atoms): 29 s on one H200.", "RPBE single point, with a search for lower electronic states, in the DFT code (150 atoms): 31 s on one H200."]}